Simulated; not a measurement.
{"formula": "Y10PtIn3", "space_group": "P6_3/mmc", "property": "magnetic ground state among collinear orders", "method": {"name": "r²SCAN", "program": "dft", "known_error": "On metals with no moment on V to Ni or in an f shell in our tests, it told rightly whether a magnet has a net moment or is an antiferromagnet in 4 of 7, gave moments to 7 of 18 that have no magnetic order, and made weak magnets' moments several times too large. Its competing phases and elements may have used any of our builds. Put on one zero, their energies agreed within 0.13 meV per atom in nine of ten, but about one magnetic run in fifty ended in another state."}, "notes": ["The moments are spins alone, and a site's is that within a sphere whose radius is about 0.4 of its atom's shortest bond.", "A label such as Y1 counts that element's sites, in the structure's order.", "The values with spin–orbit coupling rest on a further run, with no atom moved and the spins started along c. All the others leave it out.", "The polarisation is averaged over about 0.1 eV."], "caution": "Some of these results are doubtful; see the notes after them.", "structure": {"cell": {"a": 9.924, "c": 9.622}, "sites": [["Y", "2a", 0, 0, 0], ["Y", "6h", 0.5427, 0.0854, 0.25], ["Y", "12k", 0.2079, 0.4158, 0.0613], ["Pt", "2c", "1/3", "2/3", 0.25], ["In", "6h", 0.8793, 0.7586, 0.25]], "relaxed_in": "r²SCAN", "starting_structure": "a guess, made by putting other elements into another crystal's structure, and relaxing or resizing it with learned potentials"}, "values": {"magnetic_order": "ferromagnetic", "kind_of_order_is_decided_in_this_method": false, "net_moment_μB_per_formula_unit": 2.3, "magnetisation_T": 0.065, "site_moments_μB": {"Y1": 0.21, "Y2": 0.12, "Y3": 0.06}, "spin_polarisation_at_fermi_level_percent": 1, "with_spin_orbit": {"sizes_of_spin_moments_μB": {"Y": {"from": 0.06, "to": 0.2}}, "net_spin_moment_μB_per_formula_unit": 2.21}, "without_it_on_the_same_k_points": {"sizes_of_spin_moments_μB": {"Y": {"from": 0.06, "to": 0.21}}, "net_spin_moment_μB_per_formula_unit": 2.31}, "list_of_orders": [{"order": "parallel spins", "energy_meV_per_magnetic_atom": 0}, {"order": "spins opposed in 1/3 of the Y1–Y1 pairs at 9.92 Å", "energy_meV_per_magnetic_atom": 1.5}, {"order": "spins opposed in 2/3 of the Y1–Y1 pairs at 9.92 Å", "energy_meV_per_magnetic_atom": 4.2}, {"order": "no moments", "energy_meV_per_magnetic_atom": 14.8}]}, "ground_state": {"method": "r²SCAN", "program": "dft", "energy_above_hull_meV_per_atom": 8}, "notes_on_the_results": {"notes": ["By their coarse meshes of k-points, the list's energies can be several meV off.", "The magnetic order is undecided, since the lowest states are too close to rank with confidence. One of them has opposed spins and no net moment, and the values are for another. DFT often gives a metal weak moments that the real one lacks, so this one's may not be real.", "This is the lowest state found from eight collinear starts. The list's distances and energies, per magnetic atom, are from rougher runs with fewer k-points, on the structure relaxed from parallel spins. With the two compared states relaxed and with the full k-points, the best other state of short period (spins opposed in 2/3 of the pairs at 9.92 Å) lies 3.8 meV per magnetic atom higher. Most of the moment lies outside the spheres of the atoms that count as magnetic, so these energies aren't couplings between those atoms' spins. An order that turns over less often, as with two layers up and two down, or unevenly, as with one spin in four, lies closer to parallel spins, at +1.8 meV per magnetic atom with the full k-points, but isn't counted as the best other state. The atoms that count as magnetic here are 2/5 of the Y.", "It isn't a half-metal: the minority spin has a gap of 0.11 eV, but the Fermi level lies 0.09 eV above it."]}}